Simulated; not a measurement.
{"title": "B dissolved in VSi₂, between its sites and at its vacancies", "series": ["B in silicides, at vacancies", "B in silicides, between the sites", "Light impurities in VSi₂, at Si vacancies", "Light impurities in VSi₂, at V vacancies", "Light impurities in VSi₂, between the sites"], "method": "Plane-wave PAW DFT in VASP 6.6.1, in a neutral periodic cell of the ideal crystal, of fixed size, with no spin–orbit coupling. The supercells have no spin, though PBEsol tested the guest's main structures for a moment. The learned potentials PET-MAD-S 1.6 and PET-OMat-S 1.0 proposed structures and shaped the optimiser's steps, and give none of the values. r²SCAN relaxed them with quicker settings: a coarse 2×2×2 k-mesh, a smearing of 0.2 eV, a cutoff of 400 eV, and softer PAW datasets, some with fewer semicore shells. Those also gave the guest's force constants, by central differences with the host held still. Its final energies are single points at 500 eV, with the recommended or harder datasets, on a 5×4×4 mesh in the coarse mesh's density (Harris's energy), extrapolated from a smearing of 0.1 eV to none. For those each structure was given any symmetry that it had within 0.1 Å, and stretched to those datasets' lattice, which was relaxed at 800 eV. r²SCAN+rVV10, PBEsol and RPBE gave single points at those structures on the coarse mesh, stretched to each one's own lattice (for r²SCAN+rVV10 only to first order, by the pressure), and take r²SCAN's correction for the mesh and its force constants. Each relaxed its own gases and elements.", "search": "Each potential relaxed the guest from starts all over the crystal and within 2.8 Å of each vacancy, and shook the lowest forms. Forms with a neighbour of another element in the vacancy, and the guest at that neighbour's site, were also sought. r²SCAN screened the unlike low ones by single points, and relaxed the likeliest. A lower form can be missed, and the guest meets no other defect or guest. Twenty random cases were searched again, harder and from another seed but with the same potentials. They gave no lower interstitial, and one trap that was 0.04 eV lower. ", "definitions": "A solution energy is that of putting one guest atom in the crystal, in the lowest form found, and is positive where that costs energy. It's static unless it has the zero-point energies, of the guest and the gas alone. At a vacancy the guest may take the empty site or lie beside it, and the removed atom joins its own pure element (diamond-cubic Si; body-centred cubic V), so those energies are lower in a crystal that is poor in that element, and the sites are not for one equilibrium. A binding energy is that gained when an interstitial guest meets a vacancy that is already there. A solubility is the guests per host atom in equilibrium with 1 bar of each named gas, for an ideal gas and guests that don't meet. Above about −2 it only says how far the guest's activity must fall for the solution to be dilute, and any compound that the guest forms with the host would cap it. Values at a temperature count the guest's own harmonic vibrations and its equivalent places, but not the host's vibrations, expansion, melting or changes of phase, which can be worth a decade or two. A relaxation volume is the defect's swelling of the crystal at a fixed shape: the rise in the cell's pressure times its volume, over the bulk modulus for an even scaling of the perfect crystal. A free crystal's can differ much where the crystal is anisotropic or its atoms shift under pressure, and a small one even in sign. The strain energy is roughly what the even swelling would release, and hasn't been taken off.", "known_errors": "We found no sound measurement for this sort of guest and host, so these values are unchecked. In tests, a still finer mesh moved solution and binding energies by up to 0.07 eV (6%) in eight cases, harder datasets at 600 eV by up to 0.04 eV (1%) in six, and a self-consistent density moved five solution energies by up to 0.03 eV (1%). Seventeen metals' vacancies were within 3% of a second program's. The fine mesh's own correction can be 0.6 eV (20 to 60%), so the other methods, which borrow it, aren't wholly independent. The cell's size wasn't tested. Relaxation volumes come from the coarse mesh, and were up to 12% off for five interstitials, and probably about 20% for copper's vacancy, though one doubtful test gave 50%.", "host": {"name": "VSi₂", "structure": "CrSi₂ type", "space_group": "P6_222 (180)", "r²SCAN lattice constants, Å": [4.532, 4.532, 6.327], "r²SCAN bulk modulus, under a uniform stretch with no relaxation, GPa": 189, "supercell": "162 sites, about 13 Å or more from their images", "formation energy, eV per atom": {"r²SCAN": -0.46, "r²SCAN+rVV10": -0.49, "PBEsol": -0.59, "RPBE": -0.45}, "r²SCAN mean Bader charges, e": {"V": 0.86, "Si": -0.43}}, "forms": {"as an interstitial": {"solution energy, eV": {"from α-rhombohedral B": {"static": {"r²SCAN": 1.32, "r²SCAN+rVV10": 1.33, "PBEsol": 1.34, "RPBE": 1.31}}, "from B₂H₆, leaving H₂": {"static": {"r²SCAN": 1.45, "r²SCAN+rVV10": 1.36, "PBEsol": 1.39, "RPBE": 1.45}, "with zero-point energies": {"r²SCAN": 1.13, "r²SCAN+rVV10": 1.05, "PBEsol": 1.08, "RPBE": 1.15}}}, "agreement": "r²SCAN, r²SCAN+rVV10, PBEsol and RPBE put the static solution energy from α-rhombohedral B from 1.31 to 1.34 eV, a spread of 2% of r²SCAN's value.", "log₁₀ of the solubility in this form": {"under B₂H₆ and H₂": {"100 °C": {"r²SCAN": -12.4, "r²SCAN+rVV10": -11.3, "PBEsol": -11.8, "RPBE": -12.7}, "400 °C": {"r²SCAN": -4.9, "r²SCAN+rVV10": -4.3, "PBEsol": -4.5, "RPBE": -5.0}, "800 °C": {"r²SCAN": -1.3, "r²SCAN+rVV10": -0.9, "PBEsol": -1.1, "RPBE": -1.4}}}, "r²SCAN's lowest form": {"form": "The guest lies 1.66 Å from the nearest site, which is one of Si.", "guest's nearest atoms' distances, Å": {"Si": [1.95, 1.95, 1.95, 1.95], "V": [2.46, 2.46, 2.46, 2.46]}, "guest's Bader charge, e": -2.44, "guest's Bader volume, Å³": 12.8, "quanta of the guest's vibrations, meV": [68, 90, 94], "relaxation volume, Å³": 7.1, "strain energy of the fixed cell, eV": 0.01, "atoms around the guest (x y z from it, Å)": "Si 1.35 0.69 -1.23; Si -0.08 1.51 1.23; Si 0.08 -1.51 1.23; Si -1.35 -0.69 -1.23; V 2.23 -0.03 1.05; V -2.23 0.03 1.05; V -1.14 1.91 -1.05; V 1.14 -1.91 -1.05; Si -1.13 0.63 3.20; Si -1.11 0.66 -3.20; Si 1.13 -0.63 3.20; Si 1.11 -0.66 -3.20"}}, "at the Si vacancy": {"lone vacancy's formation energy, eV": {"r²SCAN": 2.22, "r²SCAN+rVV10": 2.34, "PBEsol": 2.53, "RPBE": 2.09}, "solution energy, with the making of the vacancy, eV": {"from α-rhombohedral B": {"static": {"r²SCAN": 1.3, "r²SCAN+rVV10": 1.32, "PBEsol": 1.42, "RPBE": 1.29}}, "from B₂H₆, leaving H₂": {"static": {"r²SCAN": 1.42, "r²SCAN+rVV10": 1.36, "PBEsol": 1.48, "RPBE": 1.42}, "with zero-point energies": {"r²SCAN": 1.04, "r²SCAN+rVV10": 0.97, "PBEsol": 1.1, "RPBE": 1.05}}}, "binding energy, eV": {"static": {"r²SCAN": 2.24, "r²SCAN+rVV10": 2.35, "PBEsol": 2.45, "RPBE": 2.11}, "with zero-point energies": {"r²SCAN": 2.31, "r²SCAN+rVV10": 2.42, "PBEsol": 2.51, "RPBE": 2.18}}, "agreement": "r²SCAN, r²SCAN+rVV10, PBEsol and RPBE put the static binding energy from 2.11 to 2.45 eV, a spread of 15% of r²SCAN's value.", "log₁₀ of the vacancies per host atom that would trap half of the guests": {"100 °C": {"r²SCAN": -32.1, "r²SCAN+rVV10": -33.5, "PBEsol": -34.8, "RPBE": -30.3}, "400 °C": {"r²SCAN": -18.4, "r²SCAN+rVV10": -19.2, "PBEsol": -19.9, "RPBE": -17.4}, "800 °C": {"r²SCAN": -12.1, "r²SCAN+rVV10": -12.6, "PBEsol": -13.0, "RPBE": -11.4}}, "in r²SCAN": {"form": "The guest is on a site of Si, 0.0 Å from its centre.", "guest's nearest atoms' distances, Å": {"Si": [2.32, 2.32, 2.42, 2.59, 2.59], "V": [2.44, 2.44, 2.59, 2.59, 2.61]}, "guest's Bader charge, e": -0.8, "guest's Bader volume, Å³": 11.1, "quanta of the guest's vibrations, meV": [35, 36, 44], "relaxation volume, Å³": -6.0, "strain energy of the fixed cell, eV": 0.01, "atoms around the guest (x y z from it, Å)": "Si -1.04 0.60 1.99; Si 0.00 -1.20 -1.99; Si -2.10 -1.21 0.00; V 1.14 -0.63 2.06; V 0.03 1.30 -2.06; Si 0.05 2.59 0.02; Si 2.26 -1.25 -0.02; V -2.22 1.33 -0.02; V 0.04 -2.59 0.02; V 2.26 1.30 0.00; Si -2.22 0.00 -2.12; Si -1.11 -1.92 2.12; Si 2.33 0.00 -2.11; Si 1.17 2.02 2.11"}}, "at the V vacancy": {"lone vacancy's formation energy, eV": {"r²SCAN": 3.3, "r²SCAN+rVV10": 3.36, "PBEsol": 3.22, "RPBE": 3.01}, "solution energy, with the making of the vacancy, eV": {"from α-rhombohedral B": {"static": {"r²SCAN": 4.16, "r²SCAN+rVV10": 4.25, "PBEsol": 4.21, "RPBE": 3.91}}, "from B₂H₆, leaving H₂": {"static": {"r²SCAN": 4.29, "r²SCAN+rVV10": 4.29, "PBEsol": 4.27, "RPBE": 4.05}, "with zero-point energies": {"r²SCAN": 3.97, "r²SCAN+rVV10": 3.97, "PBEsol": 3.96, "RPBE": 3.75}}}, "binding energy, eV": {"static": {"r²SCAN": 0.46, "r²SCAN+rVV10": 0.44, "PBEsol": 0.35, "RPBE": 0.41}, "with zero-point energies": {"r²SCAN": 0.45, "r²SCAN+rVV10": 0.44, "PBEsol": 0.35, "RPBE": 0.4}}, "agreement": "r²SCAN, r²SCAN+rVV10, PBEsol and RPBE put the static binding energy from 0.35 to 0.46 eV, a spread of 24% of r²SCAN's value.", "log₁₀ of the vacancies per host atom that would trap half of the guests": {"100 °C": {"r²SCAN": -7.2, "r²SCAN+rVV10": -7.0, "PBEsol": -5.7, "RPBE": -6.5}, "400 °C": {"r²SCAN": -4.5, "r²SCAN+rVV10": -4.4, "PBEsol": -3.7, "RPBE": -4.1}, "800 °C": {"r²SCAN": -3.2, "r²SCAN+rVV10": -3.1, "PBEsol": -2.7, "RPBE": -3.0}}, "in r²SCAN": {"form": "The guest lies 1.59 Å from the nearest site, which is one of Si. Site with no atom of its own within 0.7 Å: V (2.6 Å from the guest).", "guest's nearest atoms' distances, Å": {"Si": [1.93, 1.95, 1.95, 1.96], "V": [2.42, 2.44, 2.48]}, "guest's Bader charge, e": -2.42, "guest's Bader volume, Å³": 13.8, "quanta of the guest's vibrations, meV": [69, 91, 94], "relaxation volume, Å³": 6.1, "strain energy of the fixed cell, eV": 0.01, "atoms around the guest (x y z from it, Å)": "Si 1.33 0.68 -1.23; Si -0.17 1.49 1.24; Si -0.01 -1.49 1.26; Si -1.46 -0.69 -1.12; V 2.17 -0.04 1.08; V 1.08 -1.93 -1.02; V -1.20 1.91 -1.03; Si 1.04 -0.68 -3.18; Si -1.17 0.63 -3.16; Si 1.06 -0.64 3.23"}}}, "run_times": ["a perfect crystal, relaxed in r²SCAN in VASP, 5 runs (1 to 12 atoms): 64 to 695 s each on 32 vCPUs (AMD EPYC, Intel Xeon).", "a perfect crystal, relaxed in PBEsol in VASP, 4 runs (1 to 12 atoms): 35 to 209 s each on 32 vCPUs (AMD EPYC, Intel Xeon).", "a perfect crystal, relaxed in RPBE in VASP, 4 runs (1 to 12 atoms): 33 to 356 s each on 32 vCPUs (AMD EPYC, Intel Xeon).", "a perfect crystal, relaxed in r²SCAN+rVV10 in VASP, 4 runs (1 to 12 atoms): 77 to 400 s each on 32 vCPUs (AMD EPYC, Intel Xeon).", "a reference gas, relaxed in r²SCAN in VASP, with its vibrations, 2 runs (2 to 8 atoms): 197 to 926 s each on 16 vCPUs (AMD EPYC).", "a reference gas, relaxed in PBEsol in VASP, with its vibrations, 2 runs (2 to 8 atoms): 195 to 347 s each on 16 vCPUs (AMD EPYC).", "a reference gas, relaxed in RPBE in VASP, with its vibrations, 2 runs (2 to 8 atoms): 90 to 338 s each on 16 vCPUs (AMD EPYC).", "a reference gas, relaxed in r²SCAN+rVV10 in VASP, with its vibrations, 2 runs (2 to 8 atoms): 550 to 2,376 s each on 16 vCPUs (AMD EPYC).", "single points in r²SCAN and r²SCAN+rVV10 in VASP, with Bader charges by critic2, and r²SCAN's levels on the fine mesh, 8 runs (161 to 163 atoms): 4,892 to 10,417 s each on 32 vCPUs (AMD EPYC, Intel Xeon).", "a PBEsol single point in VASP, on the coarse mesh, 8 runs (161 to 163 atoms): 1,114 to 1,770 s each on 16 vCPUs (AMD EPYC).", "a RPBE single point in VASP, on the coarse mesh, 8 runs (161 to 163 atoms): 1,119 to 2,078 s each on 16 vCPUs (AMD EPYC).", "a search for forms and paths with the learned potential PET-MAD-S 1.6, which only proposes structures (163 atoms): 1,301 s on 8 vCPUs (AMD EPYC).", "a search for forms and paths with the learned potential PET-OMat-S 1.0, which only proposes structures (163 atoms): 1,531 s on 8 vCPUs (AMD EPYC).", "the choice of the next runs, with any further paths from the learned potential PET-MAD-S 1.6, 4 runs: 2 s each on 4 vCPUs (AMD EPYC).", "a r²SCAN single point in VASP, to screen a proposed structure, 34 runs (161 to 163 atoms): 926 to 3,427 s each on 16 vCPUs (AMD EPYC, Intel Xeon).", "a r²SCAN relaxation in VASP, with the guest's force constants, 3 runs (162 to 163 atoms): 2,533 to 4,018 s each on 32 vCPUs (AMD EPYC, Intel Xeon).", "a r²SCAN search for a saddle in VASP, with the guest's force constants and a descent to its ends, 2 runs (163 atoms): 6,375 to 9,701 s each on 32 vCPUs (AMD EPYC).", "PBEsol single points in VASP, with and without spin, 4 runs (162 to 163 atoms): 2,625 to 3,853 s each on 16 vCPUs (AMD EPYC, Intel Xeon).", "a search for single sites' forms with the learned potential PET-MAD-S 1.6, which only proposes structures, 2 runs (161 atoms): 650 to 816 s each on 4 vCPUs (AMD EPYC).", "a search for single sites' forms with the learned potential PET-OMat-S 1.0, which only proposes structures, 2 runs (161 atoms): 433 to 639 s each on 4 vCPUs (AMD EPYC).", "a r²SCAN relaxation in VASP, 2 runs (161 atoms): 1,402 to 1,714 s each on 32 vCPUs (AMD EPYC, Intel Xeon).", "a search for the guest's forms at a vacancy with the learned potential PET-MAD-S 1.6, which only proposes structures, 4 runs (162 atoms): 233 to 357 s each on 8 vCPUs (AMD EPYC, Intel Xeon).", "a search for the guest's forms at a vacancy with the learned potential PET-OMat-S 1.0, which only proposes structures, 2 runs (162 atoms): 141 to 158 s each on 8 vCPUs (AMD EPYC)."]}